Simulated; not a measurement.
{"series": "Thermal ALD from RuO4 and AlH3(N(CH3)3)", "what_changes": "the film or its face", "about": "These values are gathered from the members' own records, and the series may have further members that aren't given here. A pair of members is compared in the methods that have both. The methods disagree on it if two put it in opposite orders, each by more than any stated margin, and it's otherwise too close to tell if one is within that margin. Signs are counted likewise. A percentage is null where the mean size is within the margin. Agreement between methods doesn't show that they're right.", "quantities": [{"quantity": "the width of the film's window of self-limited growth up to 400 °C, in K (25 for each temperature in it)", "methods_and_checks": ["Our own mean-field simulations of thermal ALD on one face of the film, every 25 °C from 50 to 650 °C, with rate constants from plane-wave DFT: rev-vdW-DF2's structures and vibrations, and each functional's single points. Doses are 10 Pa of the precursor for 2 s and 100 Pa of each co-reactant for 10 s. optB88-vdW is close kin to rev-vdW-DF2, and RPBE has no dispersion, which can give a molecule a false barrier to landing. The model has only the film's own surface and buries free carbon only where a quantity says so, so it can miss the decomposition that ends a real window. It assumes that by-products never return, so that an uphill cycle can run, that a dose of Si or B limits itself, and that just one layer of a compound film can react in a cycle, and mixes freely. It also assumes that H and a co-reactant's own species don't crowd the precursor's, though in DFT's layers they do. Many windows rest on that, so a note gives rev-vdW-DF2's value with shared crowding where it differs. Each cycle has its own list of steps, whose choice can change a carbon-bearing precursor's growth hundreds of times, and decide whether there is any. A full layer can jam, since a step's products need their whole size in it, which can give a false lack of growth. Growth can be very sensitive to those sizes: making one residue 7% smaller cut one cycle's a hundredfold, and giving fragments that differ only in H their own sizes, in place of one, moved some onsets by over 200 K, in several functionals alike. Growth counts as the film's where it's near its composition, the precursor doesn't go on depositing with its residues, and no one foreign solid stays favoured, with over one atom a nm² of its foreign elements on the face, through all the doses (in unlimited growth, the precursor's) of the last cycle, or of most of the last ones where they swing. One usually is after some dose, so a real film may be impure. Growth doesn't count as self-limited where a longer dose of the precursor, or of a co-reactant with Al or Zn, was found to raise the deposit steeply, to several layers. All four functionals put every checked deposition from a halide, a carbonyl or RuO4 too far uphill, by about half of its enthalpy's mean size, so a lack of growth, or etching, may be false even where they agree. This model missed our pass mark against published processes (70% of each outcome right, and temperatures within 50 K, better than guessing their median and 75% in order). So did an earlier version, whose cases guided its changes. It ran at its own doses, on flat faces, and is fitted to no case, but wasn't built blind to any. Growth counted, self-limited or not, at any temperature that the paper tried, unless one foreign solid stayed favoured. The figures are rev-vdW-DF2's. Its new cases are too few for a pass. Of 6 processes that grew the metal, it grew it in 3, but all of those are just old cases with one more dose. In 6 that grew an oxide or a nitride, it grew no metal, but nothing else either. For 7 precursors, its temperatures of decomposition were a mean 219 K from the published ones (42% of the absolute temperature; +162 K with its sign), or 120 K (23%; +40 K) if their carbon can become graphite, against 85 K for guessing their median. Many of the published ones are only upper bounds, and one is disputed. On the old cases, which are no test of the changes, it grew the metal in 19 of the 24 that did (RPBE in 4, and rev-vdW-DF2 in 2 if every adsorbate crowds every other), and wrongly in 3 of the 11 that didn't. It was off by 78 K (16%; +58 K) in 18 lowest reported temperatures of growth, against 47 K for guessing, and by 267 K (50%; +255 K) in 8 of decomposition, or 126 K (24%; +37 K) with graphite, against 86 K. Temperatures outside 50 to 650 °C count as those ends, and without graphite 9 of the 15 precursors didn't decompose below 650 °C. Most of the processes that grew the metal burn the ligands of Ru, Rh or Ir, and none confirms the model's growth from a chloride, or of a silicide or an aluminide. The model also missed our pass mark on published processes for Co, Cu, Ni, Pt, W and four nitrides, with no silicide or aluminide among them. They were listed beforehand, but the model was then changed after runs on closely related cycles, and a few weren't calculated. In rev-vdW-DF2 it grew the metal in 13 of 15 that did (7 if every adsorbate crowds every other, and 4 in RPBE), though two of those were only a Cu precursor's own decomposition. The count stayed at 13 until more of nitrogen's steps were added, which made it 14, but that came after these results had been seen, so the gain is no test. It grew the metal in just 2 of 12 more that had been set aside as poorer tests. It grew a conducting nitride in 2 of 10 that did, and only from 450 °C. Of 28 that gave an oxide, another nitride or nothing, it wrongly grew the conductor in 11 (4 with that crowding), and nothing in 14. With O₂ or O₃ as the only co-reactant, all 12 processes of Co, Cu, Ni and W really gave oxides, but it gave the metal in 7. It was off by a mean 122 K (23% of the absolute temperature; +89 K with its sign) in 11 lowest reported temperatures of growth, most of all on the nitrides, against 79 K for guessing their median. In 11 temperatures of decomposition, many only bounds and none on Cu or Ni, it was off by 264 K (51%; +264 K), or 135 K (26%; +84 K) with graphite, against 66 K. Those figures count as 650 °C the 2 that didn't grow below that, and the 7 that didn't decompose (1 with graphite)."], "members": [{"member": "RuAl(100)", "note": "Near or below the simulated amounts of O*, DFT's layers rebuild the face or react, so their saturation is unsure, and a real face may go on reacting.", "rev-vdW-DF2": 0.0, "r²SCAN+rVV10": 0.0, "optB88-vdW": 0.0, "RPBE": 0.0}, {"member": "RuAl(110)", "note": "RuO3 leaves as fast as its vapour pressure in the model allows at 425 to 450 °C in rev-vdW-DF2; 625 to 650 °C in r²SCAN+rVV10; 450 to 475 and 525 °C in optB88-vdW. That rate is an upper bound, and the pressure can be several powers of ten off, so any etching, onset or end of growth there is unsure. In rev-vdW-DF2 at 300 to 400 °C a dose converts or removes nearly all of the main solid in the one layer within reach, so with a deeper reach it might go on. Near or below the simulated amounts of O*, DFT's layers rebuild the face or react, so their saturation is unsure, and a real face may go on reacting.", "rev-vdW-DF2": 0.0, "r²SCAN+rVV10": 0.0, "optB88-vdW": 0.0, "RPBE": 0.0}], "agreement": {"margin": 25.0, "all methods but RPBE": {"on_each_member's_sign": {"agree": 0, "disagree": 0, "too_close_to_tell": 2}, "on_each_pair's_order": {"agree": 0, "disagree": 0, "too_close_to_tell": 1}}, "all methods": {"on_each_member's_sign": {"agree": 0, "disagree": 0, "too_close_to_tell": 2}, "on_each_pair's_order": {"agree": 0, "disagree": 0, "too_close_to_tell": 1}}, "r²SCAN+rVV10 against rev-vdW-DF2": {"on_each_member's_sign": {"agree": 0, "disagree": 0, "too_close_to_tell": 2}, "on_each_pair's_order": {"agree": 0, "disagree": 0, "too_close_to_tell": 1}, "mean_difference": 0.0, "mean_absolute_difference_as_percent_of_the_mean_size": null, "mean_absolute_difference_in_changes_between_members_as_percent_of_their_mean_size": null}, "optB88-vdW against rev-vdW-DF2": {"on_each_member's_sign": {"agree": 0, "disagree": 0, "too_close_to_tell": 2}, "on_each_pair's_order": {"agree": 0, "disagree": 0, "too_close_to_tell": 1}, "mean_difference": 0.0, "mean_absolute_difference_as_percent_of_the_mean_size": null, "mean_absolute_difference_in_changes_between_members_as_percent_of_their_mean_size": null}, "RPBE against rev-vdW-DF2": {"on_each_member's_sign": {"agree": 0, "disagree": 0, "too_close_to_tell": 2}, "on_each_pair's_order": {"agree": 0, "disagree": 0, "too_close_to_tell": 1}, "mean_difference": 0.0, "mean_absolute_difference_as_percent_of_the_mean_size": null, "mean_absolute_difference_in_changes_between_members_as_percent_of_their_mean_size": null}}}]}